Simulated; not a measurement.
{"material": "Pnma LaLuO₃(100) on Fm-3m AgBr(110)", "family": "junctions of semiconductors and insulators", "design": {"substrate": "AgBr", "film": "LaLuO3", "fit": 1}, "method": "One abrupt interface between two stoichiometric slabs in vacuum, at 0 K, with the film strained to the substrate. Indices are on the axes of each space group's standard setting. Each crystal was relaxed beforehand in r²SCAN+rVV10 in VASP. The learned potential PET-MAD ranked its faces and endings, and with D3 chose the arrangement, and but for magnetic metals and some other magnets set the film's thinning and inner displacements and each slab's far face, which DFT holds as they are. r²SCAN+rVV10 in our DFT code (PAW, 480 eV, dipole correction) relaxed up to 6 Å on each side of the interface, and the same atoms of each slab alone, for up to three pairs of endings. The values are those of the pair with the highest work of separation less the cost of its two cuts, which is the potential's less what the bare slabs gain in DFT. Band edges are those of the unstrained bulk crystals in HSE06, plus any spin–orbit shift from r²SCAN in VASP, lined up by the atoms' potentials in each slab's middle, and followed to the interface along any field there.", "check_against_measurements": {"summary": "The valence offsets were compared with published measurements on 103 pairs, whatever face was measured, and the conduction offsets on 40, many of them derived from measured gaps. They were 0.91 and 0.93 eV off (root mean square). Half of the valence offsets were within 0.38 eV, but 19 missed by over 1 eV, and the worst by 3.9 eV. Sorted afterwards, those with a face that is said to be made neutral by a partly filled plane, or with a warning of a field, did no better than predicting no change, and those with a gap of over 6 eV were about 1.2 eV off. The work and the dipole are unchecked. About a fifth of the library was added after this comparison: most of its magnets, ordered alloys and semimetals, every crystal of over 24 atoms, and those with Pr, Nd or a noble gas.", "properties": {"valence offset": {"bar": "missed, with a mean error in a change of 0.92 eV, against a bar of 0.35 and 1.76 for predicting no change", "least_change_taken_as_resolved": "0.95 eV"}, "conduction offset": {"bar": "missed, with a mean error in a change of 0.70 eV, against a bar of 0.35 and 1.42 for predicting no change", "least_change_taken_as_resolved": "0.95 eV"}}}, "known_limit": "Where our DFT code holds a lanthanide's 4f shell in the core, it uses pslibrary's PAW files with an added f projector. That projector was set by agreement with VASP, so a repeat in VASP isn't wholly independent. Our DFT code often warns that a k-mesh, which is shifted off Γ, lacks the crystal's symmetry. For 107 bulk crystals with that warning, the HSE06 gaps were within 0.1 eV of VASP's. Its effect on the slabs is untested.", "warnings": ["The 4f electrons of Lu are held in the core, as for a trivalent atom, by pslibrary's PAW files with an added f projector that was set by agreement with VASP.", "Nothing tests how far the two crystals would react in time, or whether this interface could be grown. Other faces, endings or oxygen contents can give very different values."], "substrate": {"formula": "AgBr", "space_group": "Fm-3m", "lattice_lengths_A": [5.74, 5.74, 5.74], "face": "(110)", "cells_in_the_ending": 1, "outer_planes_before_relaxing": "AgBr, AgBr at 2.0 Å", "on_the_relaxed_bare_face": "each element's outermost atom lies at a depth of 0.0 Å for Br and 0.8 Å for Ag", "hse06_gap_eV": 1.94, "r2scan_rvv10_gap_without_spin_orbit_coupling_eV": 1.24, "spin_orbit_coupling_included": true, "bare_ionisation_energy_eV": 6.61, "bare_electron_affinity_eV": 4.66}, "film": {"formula": "LaLuO3", "space_group": "Pnma", "lattice_lengths_A": [5.956, 8.295, 5.778], "face": "(100)", "cells_in_the_ending": 1, "outer_planes_before_relaxing": "O₂, LaLu₂O at 1.0 Å, LaO at 1.5 Å, O₂ at 2.3 Å", "on_the_relaxed_bare_face": "each element's outermost atom lies at a depth of 0.0 Å for O, 0.6 Å for La and 0.9 Å for Lu", "note": "The lattice lengths are the unstrained crystal's, and the bare levels the strained film's.", "hse06_gap_eV": 6.56, "r2scan_rvv10_gap_without_spin_orbit_coupling_eV": 5.11, "spin_orbit_coupling_included": true, "bare_ionisation_energy_eV": 6.67, "bare_electron_affinity_eV": 0.11}, "fit": "1 cell of LaLuO₃(100) on 2 of AgBr(110), with [001] along [001], in 46.6 Å² and 114 atoms; the film is strained by −0.7% and −2.1% in the plane and +1.2% along its normal", "values": {"valence_offset_eV": -0.92, "conduction_offset_eV": 3.69, "work_of_separation_J_per_m2": 1.19, "shortest_distance_across_A": 2.15, "interface_dipole_eV": -0.86, "alignment": "straddling (type I), with the lower conduction edge in AgBr and the higher valence edge in AgBr"}, "standard_errors": {}, "definitions": {"valence_offset_eV": "The film's valence edge less the substrate's.", "conduction_offset_eV": "The film's conduction edge less the substrate's.", "work_of_separation_J_per_m2": "The energy to part the interface into two relaxed slabs, with the film still strained.", "shortest_distance_across_A": "The shortest distance between an atom of the substrate and one of the film.", "interface_dipole_eV": "How far joining raises the film's levels against the substrate's, from where a common vacuum level puts them."}, "search": ["the learned potential PET-MAD, with D3's dispersion, relaxed 32 placings, and has a work of separation of 1.24 J/m² for this one", "AgBr ends, before relaxing and in one cell of its face, in AgBr, AgBr at 2.0 Å", "LaLuO₃ ends, before relaxing and in one cell of its face, in O₂, LaLu₂O at 1.0 Å, LaO at 1.5 Å, O₂ at 2.3 Å"], "other_endings": [], "bonding": "shortest distance across 2.15 Å (O–Ag, the film's atom first); contacts within 1.17 times their covalent radii and 0.7 Å of both atoms' shortest: O–Ag 4.3 per nm² at 2.15–2.16 Å, Lu–Br 4.3 per nm² at 3.00 Å, La–Br 4.3 per nm² at 3.55 Å", "structure": {"cell_A": [[0.0, 5.74, 0.0], [-8.117, 0.0, 0.0], [0.0, 0.0, 56.0]], "symbols": "Ag Br Ag Br Ag Br Ag Br Ag Br Ag Br Ag Br Ag Br Ag Br Ag Br Ag Br Ag Br Ag Br Ag Br Ag Br Ag Br Ag Br Ag Br Ag Br Ag Br Ag Br Ag Br O O La O Lu Lu O La O O O O La O Lu Lu O La O O O O La O Lu Lu O La O O O O La O Lu Lu O La O O O O La O Lu Lu O La O O O O La O Lu Lu O La O O O O La O Lu Lu O La O O", "substrate_atoms": 44, "positions_from_the_learned_potential_A": [[-4.06, 0.02, 7.36], [-4.05, 2.89, 6.96], [-2.02, 2.88, 8.9], [-2.03, 0.02, 9.2], [-4.06, 0.01, 11.23], [-4.05, 2.88, 11.11], [-2.03, 2.87, 13.19], [-2.03, 0.0, 13.19], [-4.06, 5.74, 15.22], [-4.06, 2.87, 15.22], [-2.03, 2.87, 17.25], [-2.03, 0.0, 17.25], [-4.06, 0.0, 19.28], [-4.06, 2.87, 19.28], [-2.03, 2.87, 21.31], [-2.03, 0.0, 21.31], [-3.68, 5.63, 23.49], [-4.1, 2.79, 23.41], [-2.04, 3.67, 25.09], [-2.04, 0.63, 25.81], [-4.68, 0.59, 27.09], [-3.88, 3.42, 27.39], [-0.0, 0.02, 7.36], [-8.11, 2.89, 6.96], [-6.08, 2.88, 8.9], [-6.09, 0.02, 9.2], [-0.0, 0.01, 11.23], [-8.11, 2.88, 11.11], [-6.09, 2.87, 13.19], [-6.09, 0.0, 13.19], [0.0, 5.74, 15.22], [0.0, 2.87, 15.22], [-6.09, 2.87, 17.25], [-6.09, 0.0, 17.25], [0.0, 0.0, 19.28], [0.0, 2.87, 19.28], [-6.09, 2.87, 21.31], [-6.09, 0.0, 21.31], [-0.41, 5.62, 23.5], [-8.08, 2.79, 23.41], [-6.1, 2.72, 25.64], [-6.1, 5.6, 24.99], [-7.52, 0.57, 27.08], [-0.2, 3.41, 27.39], [-0.13, 2.33, 49.04], [-3.92, 2.33, 49.04], [-6.09, 1.59, 48.42], [-2.03, 5.04, 48.55], [-3.96, 4.26, 48.12], [-0.1, 4.26, 48.12], [-6.08, 3.87, 47.98], [-2.03, 1.5, 47.99], [-7.6, 0.33, 46.97], [-4.58, 0.34, 46.97], [-0.46, 3.34, 46.29], [-3.6, 3.34, 46.28], [-6.08, 4.52, 45.52], [-2.03, 0.83, 45.49], [-4.05, 1.51, 45.18], [-0.0, 1.51, 45.18], [-6.09, 2.2, 44.9], [-2.03, 4.33, 44.8], [-7.62, 5.5, 43.98], [-4.55, 5.51, 43.97], [-0.48, 2.64, 43.32], [-3.56, 2.63, 43.32], [-6.1, 1.46, 42.46], [-2.04, 5.09, 42.44], [-4.06, 4.4, 42.14], [-0.01, 4.4, 42.14], [-6.09, 3.72, 41.85], [-2.03, 1.61, 41.82], [-7.64, 0.42, 40.95], [-4.57, 0.43, 40.96], [-0.51, 3.3, 40.31], [-3.58, 3.29, 40.31], [-6.09, 4.48, 39.44], [-2.03, 0.84, 39.42], [-4.06, 1.53, 39.12], [-0.01, 1.53, 39.12], [-6.09, 2.21, 38.83], [-2.04, 4.32, 38.81], [-7.62, 5.5, 37.95], [-4.55, 5.51, 37.95], [-0.48, 2.64, 37.29], [-3.56, 2.63, 37.29], [-6.1, 1.46, 36.43], [-2.04, 5.09, 36.41], [-4.06, 4.4, 36.11], [-0.01, 4.4, 36.11], [-6.09, 3.72, 35.82], [-2.03, 1.61, 35.79], [-7.64, 0.42, 34.93], [-4.57, 0.43, 34.93], [-0.51, 3.28, 34.31], [-3.57, 3.28, 34.3], [-6.1, 4.47, 33.42], [-2.04, 0.84, 33.43], [-4.05, 1.54, 33.08], [-0.03, 1.54, 33.08], [-6.1, 2.19, 32.81], [-2.04, 4.3, 32.74], [-7.69, 5.45, 31.99], [-4.5, 5.45, 31.99], [-0.56, 2.68, 31.26], [-3.52, 2.67, 31.26], [-6.1, 1.54, 30.41], [-2.04, 5.05, 30.36], [-4.13, 4.48, 30.12], [-8.07, 4.48, 30.12], [-6.1, 3.76, 30.03], [-2.05, 1.53, 29.67], [-7.92, 0.68, 29.22], [-4.28, 0.68, 29.22]], "relaxed_positions_A": [[-4.06, 0.02, 7.36], [-4.05, 2.89, 6.96], [-2.02, 2.88, 8.9], [-2.03, 0.02, 9.2], [-4.06, 0.01, 11.23], [-4.05, 2.88, 11.11], [-2.03, 2.87, 13.19], [-2.03, 0.0, 13.19], [-4.06, 5.74, 15.22], [-4.06, 2.87, 15.22], [-2.03, 2.87, 17.25], [-2.03, 0.0, 17.25], [-4.06, 0.0, 19.28], [-4.06, 2.87, 19.28], [-2.03, 2.87, 21.31], [-2.03, 0.0, 21.31], [-3.75, 5.67, 23.45], [-4.09, 2.84, 23.36], [-2.04, 3.61, 25.13], [-2.04, 0.59, 25.67], [-4.68, 0.56, 27.11], [-3.88, 3.4, 27.37], [-0.0, 0.02, 7.36], [-8.11, 2.89, 6.96], [-6.08, 2.88, 8.9], [-6.09, 0.02, 9.2], [-0.0, 0.01, 11.23], [-8.11, 2.88, 11.11], [-6.09, 2.87, 13.19], [-6.09, 0.0, 13.19], [0.0, 5.74, 15.22], [0.0, 2.87, 15.22], [-6.09, 2.87, 17.25], [-6.09, 0.0, 17.25], [0.0, 0.0, 19.28], [0.0, 2.87, 19.28], [-6.09, 2.87, 21.31], [-6.09, 0.0, 21.31], [-0.33, 5.67, 23.46], [-8.09, 2.84, 23.37], [-6.1, 2.77, 25.73], [-6.09, 5.64, 24.99], [-7.52, 0.55, 27.11], [-0.2, 3.4, 27.37], [-0.13, 2.34, 49.05], [-3.92, 2.34, 49.05], [-6.09, 1.6, 48.43], [-2.03, 5.05, 48.56], [-3.96, 4.27, 48.13], [-0.1, 4.26, 48.13], [-6.09, 3.88, 47.99], [-2.03, 1.51, 48.0], [-7.6, 0.34, 46.98], [-4.58, 0.34, 46.98], [-0.47, 3.34, 46.3], [-3.6, 3.35, 46.29], [-6.09, 4.52, 45.53], [-2.03, 0.84, 45.5], [-4.05, 1.52, 45.19], [-0.01, 1.51, 45.19], [-6.09, 2.21, 44.91], [-2.03, 4.33, 44.81], [-7.62, 5.51, 43.99], [-4.55, 5.52, 43.98], [-0.49, 2.64, 43.33], [-3.56, 2.64, 43.33], [-6.1, 1.46, 42.47], [-2.04, 5.09, 42.45], [-4.06, 4.41, 42.15], [-0.01, 4.41, 42.15], [-6.09, 3.72, 41.86], [-2.03, 1.61, 41.83], [-7.64, 0.43, 40.96], [-4.57, 0.44, 40.97], [-0.51, 3.31, 40.32], [-3.58, 3.3, 40.32], [-6.09, 4.49, 39.45], [-2.03, 0.85, 39.43], [-4.06, 1.54, 39.13], [-0.01, 1.54, 39.13], [-6.09, 2.22, 38.84], [-2.04, 4.33, 38.82], [-7.62, 5.51, 37.96], [-4.55, 5.52, 37.96], [-0.49, 2.64, 37.3], [-3.56, 2.64, 37.3], [-6.1, 1.46, 36.44], [-2.04, 5.09, 36.42], [-4.06, 4.41, 36.12], [-0.01, 4.41, 36.12], [-6.09, 3.72, 35.83], [-2.03, 1.61, 35.8], [-7.64, 0.43, 34.94], [-4.57, 0.44, 34.94], [-0.49, 3.29, 34.3], [-3.59, 3.29, 34.3], [-6.1, 4.47, 33.45], [-2.04, 0.86, 33.38], [-4.06, 1.55, 33.1], [-0.02, 1.54, 33.1], [-6.1, 2.2, 32.82], [-2.04, 4.31, 32.77], [-7.69, 5.49, 31.97], [-4.51, 5.49, 31.97], [-0.53, 2.68, 31.27], [-3.55, 2.68, 31.27], [-6.1, 1.55, 30.42], [-2.04, 5.01, 30.33], [-4.14, 4.49, 30.15], [-8.06, 4.49, 30.15], [-6.1, 3.77, 29.98], [-2.04, 1.52, 29.75], [-7.93, 0.67, 29.22], [-4.27, 0.67, 29.22]], "largest_force_eV_per_A": 0.042}, "run_times": ["structure search with the learned potential PET-MAD and D3 (114 atoms): 235 s on 16 vCPUs (AMD EPYC).", "r²SCAN+rVV10 potentials and edges of a bulk crystal in our DFT code (2 atoms): 5 s on 16 vCPUs (AMD EPYC).", "HSE06 band edges of a bulk crystal in our DFT code (2 atoms): 5 s on 16 vCPUs (AMD EPYC).", "r²SCAN+rVV10 potentials and edges of a bulk crystal in our DFT code (20 atoms): 13 s on 16 vCPUs (AMD EPYC).", "HSE06 band edges of a bulk crystal in our DFT code (20 atoms): 108 s on 60 vCPUs (AMD EPYC).", "r²SCAN+rVV10 relaxation of a slab in our DFT code, 2 runs (70 to 114 atoms): 189 to 2,965 s each on 16 vCPUs (AMD EPYC).", "r²SCAN+rVV10 single point of a slab in our DFT code, 2 runs (70 to 114 atoms): 273 to 738 s each on 16 vCPUs (AMD EPYC, Intel Xeon).", "r²SCAN+rVV10 relaxation of a slab in our DFT code (44 atoms): 45 s on 16 vCPUs (AMD EPYC).", "r²SCAN+rVV10 single point of a slab in our DFT code (44 atoms): 65 s on 16 vCPUs (Intel Xeon)."]}